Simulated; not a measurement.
{"formula": "Ru4Al3Si", "space_group": "R-3m", "property": "orbital make-up of the electronic states", "method": {"name": "r²SCAN, with Löwdin's projections of the states", "program": "our DFT code", "known_error": "In our tests on 61 crystals, our DFT code and VASP agreed within 0.05 eV on a centre and 1 point on a share nine times in ten, but another choice of orbitals often changes a share by 10 to 60% of itself, and typically moves a centre by 0.1 eV, or by 0.3 for an early metal's d and 0.7 for a metal's p."}, "notes": ["Our DFT code projects the states on free atoms' orbitals, made orthogonal by Löwdin's method, and our own script averages over energy, so counts and shares are approximate.", "A shell's centre is the mean energy of the middle 80% of its filled states, over all its element's atoms, and its marks are the means around their 10% and 90% points. Its count includes its share of the bonds, so a formally empty shell has one too.", "Energies are from the Fermi level, and states are counted down to −12 eV, or −17 for Al 3p and Si 3p. A shell may have gaps between its marks, so its centre is a mean and needn't be a level. Weight in a distant band can pull a mark far out, and the centre too.", "Densities of states are of both spins, and are converged to about 5%, except beside narrow peaks and in dips. Those at the Fermi level are averaged over about 0.1 eV, so beside a steep edge they take in its tail.", "The rest of the states lies in shells that aren't named, such as most elements' outer s, or in no orbital, as between the atoms. Most metals' empty p shells aren't projected on, so their neighbours' counts and shares take in part of that weight."], "caution": "The crystal's structure or ground state is in some doubt; see the notes after the results.", "values": {"filled_shells": {"Ru 4d": {"electrons_per_atom": 7.6, "centre_eV": -2.33, "lower_mark_eV": -5.3, "upper_mark_eV": -0.6}, "Al 3p": {"electrons_per_atom": 2.0, "centre_eV": -3.94, "lower_mark_eV": -7.8, "upper_mark_eV": -1.0}, "Si 3p": {"electrons_per_atom": 2.6, "centre_eV": -4.45, "lower_mark_eV": -7.1, "upper_mark_eV": -1.4}}, "states_at_the_fermi_level_per_eV_per_atom": 0.64, "mean_states_per_eV_per_atom_in_ranges_from_the_fermi_level": {"−1.5 to 0 eV": 1.11, "−0.3 to 0 eV": 0.72, "0 to 0.3 eV": 0.48, "0 to 1.5 eV": 0.21}, "shares_at_the_fermi_level_percent": {"Ru 4d": 86, "Al 3p": 7, "Si 3p": 2, "the rest": 5}, "states_at_the_fermi_level_per_eV_per_atom_of_its_element": {"Ru 4d": 1.09, "Al 3p": 0.13, "Si 3p": 0.12}}, "structure": {"cell": {"a": 4.186, "c": 20.493}, "sites": [["Ru", "6c", 0, 0, 0.1279], ["Ru", "6c", 0, 0, 0.3778], ["Al", "3a", 0, 0, 0], ["Al", "6c", 0, 0, 0.2524], ["Si", "3b", 0, 0, 0.5]], "relaxed_in": "r²SCAN", "starting_structure": "a guess, made by putting other elements into another crystal's structure, and relaxing or resizing it with learned potentials"}, "ground_state": {"method": "r²SCAN", "program": "our DFT code", "energy_above_hull_meV_per_atom": 0, "magnetic_order": "none"}, "notes_on_the_results": {"notes": ["Within 1.5 eV of the Fermi level the density of states, per eV and atom and averaged over about 0.1 eV, is highest (1.52) at −1.05 eV. It stays above half of that from −2.38 to −0.23 eV, which reaches beyond those 1.5 eV. Within 1.5 eV of the Fermi level it is lowest (0.089) at +1.45 eV.", "The remaining notes are on the crystal's structure and ground state.", "Learned potentials relaxed some other structures of this formula and put them higher, and DFT didn't calculate them, so one may still be lower."]}, "run_times": {"this_property": ["Our DFT code, r²SCAN single point with density of states (8 atoms, 10×10×10 k-mesh, 18×18×18 k-mesh for the density of states): 22 s on 16 vCPUs (AMD EPYC)."]}}